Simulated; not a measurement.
{"formula": "BaCuF5", "space_group": "C2/m", "property": "altermagnetism and spin splitting", "method": {"name": "r²SCAN", "program": "dft", "known_error": "Its classing of a given order agreed with a second analysis for all 137 antiferromagnets in our tests, so it is as sure as the calculated order and structure."}, "notes": ["These values belong to the calculated collinear order, which may well not be the real one, and another order would have others.", "The remaining notes are on the crystal's structure and ground state.", "r²SCAN can choose the wrong magnetic order, or give one to a crystal that really has none."], "caution": "The crystal's structure or ground state is in some doubt; see the notes after the results.", "structure": {"cell": {"a": 8.918, "b": 3.942, "c": 5.884, "beta": 113.29}, "sites": [["Ba", "2a", 0, 0, 0], ["Cu", "2d", 0, 0.5, 0.5], ["F", "2c", 0, 0, 0.5], ["F", "4i", 0.3372, 0, 0.1781], ["F", "4i", 0.3609, 0, 0.6664]], "relaxed_in": "r²SCAN", "starting_structure": "a guess, made by putting other elements into another crystal's structure, and relaxing or resizing it with learned potentials"}, "values": {"is_altermagnet": false, "largest_spin_moment_within_a_sphere_μB": 1.15}, "ground_state": {"method": "r²SCAN", "program": "dft", "energy_above_hull_meV_per_atom": 25, "magnetic_order": "antiferromagnetic"}, "notes_on_the_results": {"notes": ["In the calculated order, spins are opposed in all of the Cu–Cu pairs at 3.94 Å and in half at 4.88 Å. The real crystal's pattern can be another.", "It isn't an altermagnet, since a translation takes one spin's atoms to the other's, which makes the two spins' bands the same at every k-point. None of the orders that were searched is one.", "The remaining notes are on the crystal's structure and ground state.", "The crystal's relaxation began in space group C2/c with 14 atoms in the primitive cell, and ended within 0.03 Å of the higher symmetry of space group C2/m.", "Without a U, the gap in r²SCAN of a compound with moments on an open d shell can be several times too narrow."]}}